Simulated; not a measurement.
{"formula": "BaGeO2(OH)2", "space_group": "Cc", "property": "band gap", "method": {"name": "HSE06, without phonons or spin–orbit coupling, but for the values that name the coupling", "program": "dft", "known_error": "In our tests on crystals other than halides to which it gave 4 to 6 eV, HSE06 missed 14 measured band gaps by 0.4 eV on average, nearly always too narrow, and 28 edges of absorption by as much, either way."}, "notes": ["Coordinates of k are in the reciprocal axes of the conventional cell."], "values": {"band_gap_eV": 5.87, "gap_type": "indirect", "valence_top_at": "zone-boundary point k = (0.5, 0.5, −0.5)", "conduction_bottom_at": "Γ", "least_direct_gap_eV": 5.9, "least_direct_gap_at": "Γ", "band_gap_with_spin_orbit_eV": 5.86}, "structure": {"cell": {"a": 7.067, "b": 10.853, "c": 6.463, "beta": 122.58}, "sites": [["Ba", "4a", 0, 0.1346, 0], ["Ge", "4a", 0.0024, 0.3675, 0.5031], ["O", "4a", 0.0361, 0.3323, 0.2638], ["O", "4a", 0.273, 0.4151, 0.758], ["O", "4a", 0.3229, 0.0001, 0.4256], ["O", "4a", 0.3892, 0.2478, 0.0896], ["H", "4a", 0.3213, 0.3504, 0.8921], ["H", "4a", 0.4058, 0.0647, 0.559]], "relaxed_in": "r²SCAN", "starting_structure": "a guess, made by putting other elements into another crystal's structure, and relaxing or resizing it with learned potentials"}, "ground_state": {"method": "r²SCAN", "program": "dft", "energy_above_hull_meV_per_atom": 0, "band_gap_eV": 4.72, "magnetic_order": "none"}, "notes_on_the_results": {"notes": ["The gap with spin–orbit coupling is HSE06's, less the 0.01 eV that the coupling takes from the gap in r²SCAN on this structure."]}, "run_times": {"this_property": ["HSE06 single point with band energies (16 atoms, 3×3×3 k-mesh, bands at 6 k-points): 15 s on 16 vCPUs (AMD EPYC).", "r²SCAN+SOC single point with band energies (16 atoms, 45 k-points, with a search for the band edges over many further k-points): 24 s on 16 vCPUs (AMD EPYC).", "Together these used 10 vCPU-minutes.", "Of these, the runs added for a study of the band edges with spin–orbit coupling (methods run: r²SCAN+SOC) used 6.4 vCPU-minutes.", "A calculation may also rest on runs that weren't added for it."]}}